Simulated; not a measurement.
{"series": "Selective deposition: each precursor on a layer of BuSH [butanethiol] on bare Ir(111)", "what_changes": "the precursor", "about": "These values are gathered from the members' own records, and the series may have further members that aren't given here. A pair of members is compared in the methods that have both. The methods disagree on it if two put it in opposite orders, each by more than any stated margin, and it's otherwise too close to tell if one is within that margin. Signs are counted likewise. A percentage is null where the mean size is within the margin. Agreement between methods doesn't show that they're right.", "quantities": [{"quantity": "the whole precursor's adsorption energy on the full layer, in eV", "methods_and_checks": ["Plane-wave PAW DFT on slabs in the DFT code. Learned potentials proposed the structures, r²SCAN+rVV10 converged them, and any other method is a single point on those. Energies have no zero-point terms. Each member has the fastest of its searched reactions, by transition-state theory at 250 °C and 10 Pa, so the sort can change along the series. A product can fall back until its by-product leaves, or until a further step uses it up, which is assumed to take a second. An H atom that splits off an arriving molecule on a metal is assumed not to return. The layer is one packing in a small periodic cell, on an ideal slab, and a missing molecule repeats in every cell. A real layer has a range of gaps, and boundaries and dirt, and can spread aside to make room. A co-reactant can also change it, as by hydrolysing a silane's remaining ligands. So these numbers don't say whether a real film grows. No barrier in a layer has been checked against a measurement. Forty cases on layers were searched again, from another seed and with twice the effort. In r²SCAN+rVV10, 76 bound states moved by 0.06 eV on average (5% of the binding), and three were lower by 0.2 to 0.9 eV. 126 reactions' tops moved by 0.15 eV (13% of their mean distance from the gas's level): 12 were lower by 0.2 to 1.3 eV, and 14 higher by 0.2 to 1.0. So the fastest rate at 250 °C moved over a hundredfold on 17 of 75 faces. Both searches share their potentials and their rules for sites, and can miss the same path. These are calculated steps on ideal slabs, and no forecast of whether or where a film grows, even where the methods agree. A rule that we built on such steps called 22 of 50 published cases of selective deposition rightly (44%), where always saying “no selectivity” gets 25."], "members": [{"member": "MoO₂Cl₂ [dichlorodioxomolybdenum]", "r²SCAN+rVV10": -0.64, "rev-vdW-DF2": -0.51, "optB88-vdW": -0.7}, {"member": "Ru(EtCp)₂ [bis(ethylcyclopentadienyl)ruthenium]", "r²SCAN+rVV10": -0.55, "rev-vdW-DF2": -0.41, "optB88-vdW": -0.65}]}, {"quantity": "the energy of the fastest reaction's top on the full layer, from the reactants, in eV", "methods_and_checks": ["Plane-wave PAW DFT on slabs in the DFT code. Learned potentials proposed the structures, r²SCAN+rVV10 converged them, and any other method is a single point on those. Energies have no zero-point terms. Each member has the fastest of its searched reactions, by transition-state theory at 250 °C and 10 Pa, so the sort can change along the series. A product can fall back until its by-product leaves, or until a further step uses it up, which is assumed to take a second. An H atom that splits off an arriving molecule on a metal is assumed not to return. The layer is one packing in a small periodic cell, on an ideal slab, and a missing molecule repeats in every cell. A real layer has a range of gaps, and boundaries and dirt, and can spread aside to make room. A co-reactant can also change it, as by hydrolysing a silane's remaining ligands. So these numbers don't say whether a real film grows. No barrier in a layer has been checked against a measurement. Forty cases on layers were searched again, from another seed and with twice the effort. In r²SCAN+rVV10, 76 bound states moved by 0.06 eV on average (5% of the binding), and three were lower by 0.2 to 0.9 eV. 126 reactions' tops moved by 0.15 eV (13% of their mean distance from the gas's level): 12 were lower by 0.2 to 1.3 eV, and 14 higher by 0.2 to 1.0. So the fastest rate at 250 °C moved over a hundredfold on 17 of 75 faces. Both searches share their potentials and their rules for sites, and can miss the same path. These are calculated steps on ideal slabs, and no forecast of whether or where a film grows, even where the methods agree. A rule that we built on such steps called 22 of 50 published cases of selective deposition rightly (44%), where always saying “no selectivity” gets 25."], "members": [{"member": "MoO₂Cl₂ [dichlorodioxomolybdenum]", "note": "[C₄H₉S]* + MoO₂Cl₂ → Cl* + [C₄H₉S]MoO₂Cl, where the inhibitor's group is in square brackets. Its top is a constrained structure, and no saddle.", "r²SCAN+rVV10": 1.47, "rev-vdW-DF2": 2.0, "optB88-vdW": 1.84}, {"member": "Ru(EtCp)₂ [bis(ethylcyclopentadienyl)ruthenium]", "note": "Ru(EtCp)₂ → C₁₄H₁₇Ru* + H*, by C–H scission. Its top is a constrained structure, and no saddle.", "r²SCAN+rVV10": 3.64, "rev-vdW-DF2": 4.28, "optB88-vdW": 4.2}]}, {"quantity": "the whole precursor's adsorption energy on the layer with one molecule missing, in eV", "methods_and_checks": ["Plane-wave PAW DFT on slabs in the DFT code. Learned potentials proposed the structures, r²SCAN+rVV10 converged them, and any other method is a single point on those. Energies have no zero-point terms. Each member has the fastest of its searched reactions, by transition-state theory at 250 °C and 10 Pa, so the sort can change along the series. A product can fall back until its by-product leaves, or until a further step uses it up, which is assumed to take a second. An H atom that splits off an arriving molecule on a metal is assumed not to return. The layer is one packing in a small periodic cell, on an ideal slab, and a missing molecule repeats in every cell. A real layer has a range of gaps, and boundaries and dirt, and can spread aside to make room. A co-reactant can also change it, as by hydrolysing a silane's remaining ligands. So these numbers don't say whether a real film grows. No barrier in a layer has been checked against a measurement. Forty cases on layers were searched again, from another seed and with twice the effort. In r²SCAN+rVV10, 76 bound states moved by 0.06 eV on average (5% of the binding), and three were lower by 0.2 to 0.9 eV. 126 reactions' tops moved by 0.15 eV (13% of their mean distance from the gas's level): 12 were lower by 0.2 to 1.3 eV, and 14 higher by 0.2 to 1.0. So the fastest rate at 250 °C moved over a hundredfold on 17 of 75 faces. Both searches share their potentials and their rules for sites, and can miss the same path. These are calculated steps on ideal slabs, and no forecast of whether or where a film grows, even where the methods agree. A rule that we built on such steps called 22 of 50 published cases of selective deposition rightly (44%), where always saying “no selectivity” gets 25."], "members": [{"member": "MoO₂Cl₂ [dichlorodioxomolybdenum]", "note": "It's held by a transfer of charge, with no bond, and so this depends on its coverage.", "r²SCAN+rVV10": -1.1, "rev-vdW-DF2": -0.81, "optB88-vdW": -1.11}, {"member": "Ru(EtCp)₂ [bis(ethylcyclopentadienyl)ruthenium]", "r²SCAN+rVV10": -0.74, "rev-vdW-DF2": -0.57, "optB88-vdW": -0.87}]}, {"quantity": "the energy of the fastest reaction's top on the layer with one molecule missing, from the reactants, in eV", "methods_and_checks": ["Plane-wave PAW DFT on slabs in the DFT code. Learned potentials proposed the structures, r²SCAN+rVV10 converged them, and any other method is a single point on those. Energies have no zero-point terms. Each member has the fastest of its searched reactions, by transition-state theory at 250 °C and 10 Pa, so the sort can change along the series. A product can fall back until its by-product leaves, or until a further step uses it up, which is assumed to take a second. An H atom that splits off an arriving molecule on a metal is assumed not to return. The layer is one packing in a small periodic cell, on an ideal slab, and a missing molecule repeats in every cell. A real layer has a range of gaps, and boundaries and dirt, and can spread aside to make room. A co-reactant can also change it, as by hydrolysing a silane's remaining ligands. So these numbers don't say whether a real film grows. No barrier in a layer has been checked against a measurement. Forty cases on layers were searched again, from another seed and with twice the effort. In r²SCAN+rVV10, 76 bound states moved by 0.06 eV on average (5% of the binding), and three were lower by 0.2 to 0.9 eV. 126 reactions' tops moved by 0.15 eV (13% of their mean distance from the gas's level): 12 were lower by 0.2 to 1.3 eV, and 14 higher by 0.2 to 1.0. So the fastest rate at 250 °C moved over a hundredfold on 17 of 75 faces. Both searches share their potentials and their rules for sites, and can miss the same path. These are calculated steps on ideal slabs, and no forecast of whether or where a film grows, even where the methods agree. A rule that we built on such steps called 22 of 50 published cases of selective deposition rightly (44%), where always saying “no selectivity” gets 25."], "members": [{"member": "MoO₂Cl₂ [dichlorodioxomolybdenum]", "note": "MoO₂Cl₂ → MoO₂Cl* + Cl*. Its top is a constrained structure, and no saddle.", "r²SCAN+rVV10": -0.47, "rev-vdW-DF2": -0.26, "optB88-vdW": -0.59}, {"member": "Ru(EtCp)₂ [bis(ethylcyclopentadienyl)ruthenium]", "note": "Ru(EtCp)₂ → C₁₄H₁₇Ru* + H*, by C–H scission.", "r²SCAN+rVV10": 0.42, "rev-vdW-DF2": 0.74, "optB88-vdW": 0.44}]}]}